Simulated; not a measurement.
{"formula": "Ca3Lu4O9", "space_group": "R3", "property": "Raman spectrum", "method": {"name": "harmonic modes at Γ, from force constants, Born charges and Raman tensors by perturbation theory in r²SCAN, with Placzek's formula for a powder's areas at 532 nm and 300 K, off resonance", "program": "The DFT code, with our own scripts for the modes, their symmetries and their areas", "known_error": "In our tests on 40 insulators, half of 110 measured Raman lines were met within 1.4%, and nine in ten within 7%; the line of largest area was the one that is measured strongest in 8 of 10 crystals (whose spectra we took from memory), and no efficiency was set against a measured one."}, "notes": ["Strongest means of largest area. Widths aren't calculated, and a narrow line may stand taller.", "Only a few kinds of bond are examined in naming a mode's motion, so it may also stretch others.", "Polar modes are given at their transverse frequencies, with only the Raman area that is scattered within about 15 cm⁻¹ of those. Their longitudinal and oblique waves scatter at other frequencies, and are left out of the lines, the total and the shares.", "The remaining notes are on the crystal's structure and ground state.", "The gap in r²SCAN is typically 20 to 30% too narrow, by our tests."], "structure": {"cell": {"a": 5.705, "c": 24.493}, "sites": [["Ca", "3a", 0, 0, 0], ["Ca", "3a", 0, 0, 0.1749], ["Ca", "3a", 0, 0, 0.5614], ["Lu", "3a", 0, 0, 0.3054], ["Lu", "3a", 0, 0, 0.4308], ["Lu", "3a", 0, 0, 0.7431], ["Lu", "3a", 0, 0, 0.8702], ["O", "9b", 0.0246, 0.7167, 0.3701], ["O", "9b", 0.0585, 0.3444, 0.4793], ["O", "9b", 0.0575, 0.7159, 0.919]], "relaxed_in": "r²SCAN", "starting_structure": "a guess, made by putting other elements into another crystal's structure, and relaxing or resizing it with learned potentials"}, "values": {"lines_allowed_by_symmetry": 30, "strongest_line_cm-1": 394, "strongest_line_percent_of_area": 20, "strongest_line_efficiency_1e-9_per_cm_per_sr": 31, "total_efficiency_1e-9_per_cm_per_sr": 160, "lines": [{"frequency_cm-1": 83, "symmetry": "E", "area_percent_of_strongest": 5, "kinetic_energy_and_motion": "Lu 72%, O 16%"}, {"frequency_cm-1": 98, "symmetry": "A", "area_percent_of_strongest": 8, "kinetic_energy_and_motion": "Lu 69%, Ca 28%"}, {"frequency_cm-1": 113, "symmetry": "E", "area_percent_of_strongest": 9, "kinetic_energy_and_motion": "Lu 71%, O 16%"}, {"frequency_cm-1": 146, "symmetry": "A", "area_percent_of_strongest": 20, "kinetic_energy_and_motion": "Lu 56%, Ca 38%"}, {"frequency_cm-1": 150, "symmetry": "A", "area_percent_of_strongest": 44, "kinetic_energy_and_motion": "Lu 54%, Ca 45%"}, {"frequency_cm-1": 152, "symmetry": "E", "area_percent_of_strongest": 13, "kinetic_energy_and_motion": "O 44%, Lu 37%, Ca 19%; stretches Ca–O"}, {"frequency_cm-1": 168, "symmetry": "E", "area_percent_of_strongest": 28, "kinetic_energy_and_motion": "Lu 50%, O 39%; stretches Ca–O"}, {"frequency_cm-1": 172, "symmetry": "A", "area_percent_of_strongest": 11, "kinetic_energy_and_motion": "Ca 81%; stretches Ca–O"}, {"frequency_cm-1": 196, "symmetry": "E", "area_percent_of_strongest": 6, "kinetic_energy_and_motion": "O 43%, Lu 34%, Ca 23%; stretches Ca–O"}, {"frequency_cm-1": 198, "symmetry": "A", "area_percent_of_strongest": 4, "kinetic_energy_and_motion": "Lu 68%, Ca 18%"}, {"frequency_cm-1": 222, "symmetry": "A", "area_percent_of_strongest": 2, "kinetic_energy_and_motion": "Ca 36%, O 33%, Lu 31%"}, {"frequency_cm-1": 227, "symmetry": "E", "area_percent_of_strongest": 10, "kinetic_energy_and_motion": "Ca 49%, O 26%, Lu 25%"}, {"frequency_cm-1": 238, "symmetry": "E", "area_percent_of_strongest": 17, "kinetic_energy_and_motion": "Ca 46%, O 30%, Lu 24%"}, {"frequency_cm-1": 247, "symmetry": "A", "area_percent_of_strongest": 3, "kinetic_energy_and_motion": "O 53%, Lu 25%, Ca 22%"}, {"frequency_cm-1": 277, "symmetry": "E", "area_percent_of_strongest": 26, "kinetic_energy_and_motion": "Ca 70%, O 29%"}, {"frequency_cm-1": 283, "symmetry": "E", "area_percent_of_strongest": 8, "kinetic_energy_and_motion": "O 64%, Ca 32%; stretches Ca–O"}, {"frequency_cm-1": 299, "symmetry": "A", "area_percent_of_strongest": 5, "kinetic_energy_and_motion": "O 96%; stretches Ca–O"}, {"frequency_cm-1": 313, "symmetry": "A", "area_percent_of_strongest": 7, "kinetic_energy_and_motion": "O 90%"}, {"frequency_cm-1": 360, "symmetry": "E", "area_percent_of_strongest": 7, "kinetic_energy_and_motion": "O 87%; stretches Ca–O and Lu–O"}, {"frequency_cm-1": 362, "symmetry": "A", "area_percent_of_strongest": 2, "kinetic_energy_and_motion": "O 97%; stretches Ca–O"}, {"frequency_cm-1": 394, "symmetry": "E", "area_percent_of_strongest": 100, "kinetic_energy_and_motion": "O 97%; stretches Ca–O"}, {"frequency_cm-1": 402, "symmetry": "E", "area_percent_of_strongest": 58, "kinetic_energy_and_motion": "O 98%; stretches Lu–O"}, {"frequency_cm-1": 424, "symmetry": "A", "area_percent_of_strongest": 13, "kinetic_energy_and_motion": "O 95%; stretches Ca–O and Lu–O"}, {"frequency_cm-1": 460, "symmetry": "E", "area_percent_of_strongest": 28, "kinetic_energy_and_motion": "O 98%; stretches Lu–O"}, {"frequency_cm-1": 472, "symmetry": "A", "area_percent_of_strongest": 7, "kinetic_energy_and_motion": "O 96%; stretches Lu–O"}, {"frequency_cm-1": 497, "symmetry": "E", "area_percent_of_strongest": 8, "kinetic_energy_and_motion": "O 99%; stretches Lu–O"}, {"frequency_cm-1": 519, "symmetry": "E", "area_percent_of_strongest": 41, "kinetic_energy_and_motion": "O 99%; stretches Lu–O"}, {"frequency_cm-1": 542, "symmetry": "A", "area_percent_of_strongest": 6, "kinetic_energy_and_motion": "O 99%; stretches Lu–O"}, {"frequency_cm-1": 612, "symmetry": "A", "area_percent_of_strongest": 3, "kinetic_energy_and_motion": "O 96%; stretches Lu–O"}, {"frequency_cm-1": 670, "symmetry": "A", "area_percent_of_strongest": "<1", "kinetic_energy_and_motion": "O 98%; stretches Lu–O"}], "optical_modes_by_where_symmetry_allows_them": {"Raman and infrared": "15A + 15E"}, "mean_electronic_permittivity": 3.71}, "ground_state": {"method": "r²SCAN", "program": "dft", "energy_above_hull_meV_per_atom": 96, "magnetic_order": "none"}, "notes_on_the_results": {"notes": ["For the three strongest lines, the sites with at least 15% of the kinetic energy are: O3 (62%) and O2 (32%) in the E line at 394 cm⁻¹; O1 (79%) in the E line at 402 cm⁻¹; Lu1 (27%) and Ca1 (20%) in the A line at 150 cm⁻¹. An element's sites are numbered in the structure's order.", "A separate calculation of its harmonic spectrum, by frozen waves, found no imaginary mode at its own wavevectors."]}, "run_times": {"this_property": ["r²SCAN DFPT Γ-point phonons, permittivity and Born charges with their ground state (16 atoms, 49 k-points, further k-points of its own for the field's response): 48 s on 16 vCPUs (AMD EPYC).", "r²SCAN DFPT Raman tensors and χ⁽²⁾ with their ground state (16 atoms, 3×3×3 k-mesh, 4×4×4 k-mesh for the density and further k-points of its own for the field's response): 1.9 min on 16 vCPUs (AMD EPYC).", "Together these used 43 vCPU-minutes."]}}